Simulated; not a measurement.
{"title": "C dissolved in TiB₂, between its sites and at its vacancies", "series": ["C in conducting borides, oxides and phosphides, at vacancies", "C in conducting borides, oxides and phosphides, between the sites", "Light impurities in TiB₂, at B vacancies", "Light impurities in TiB₂, at Ti vacancies", "Light impurities in TiB₂, between the sites"], "method": "Plane-wave PAW DFT in VASP 6.6.1, in a neutral periodic cell of the ideal crystal, of fixed size, with no spin–orbit coupling. The supercells have no spin, though PBEsol tested the guest's main structures for a moment. The learned potentials PET-OMat-S 1.0 and PET-MAD-S 1.6 proposed structures and shaped the optimiser's steps, and give none of the values. r²SCAN relaxed them with quicker settings: a coarse 2×2×2 k-mesh, a smearing of 0.2 eV, a cutoff of 400 eV, and softer PAW datasets, some with fewer semicore shells. Those also gave the guest's force constants, by central differences with the host held still. Its final energies are single points at 500 eV, with the recommended or harder datasets, on a 5×5×5 mesh in the coarse mesh's density (Harris's energy), extrapolated from a smearing of 0.1 eV to none. For those each structure was given any symmetry that it had within 0.1 Å, and stretched to those datasets' lattice, which was relaxed at 800 eV. r²SCAN+rVV10, PBEsol and RPBE gave single points at those structures on the coarse mesh, stretched to each one's own lattice (for r²SCAN+rVV10 only to first order, by the pressure), and take r²SCAN's correction for the mesh and its force constants. Each relaxed its own gases and elements.", "search": "Each potential relaxed the guest from starts all over the crystal and within 2.8 Å of each vacancy, and shook the lowest forms. Forms with a neighbour of another element in the vacancy, and the guest at that neighbour's site, were also sought. r²SCAN screened the unlike low ones by single points, and relaxed the likeliest. A lower form can be missed, and the guest meets no other defect or guest. Twenty random cases were searched again, harder and from another seed but with the same potentials. They gave no lower interstitial, and one trap that was 0.04 eV lower. ", "definitions": "A solution energy is that of putting one guest atom in the crystal, in the lowest form found, and is positive where that costs energy. It's static unless it has the zero-point energies, of the guest and the gas alone. At a vacancy the guest may take the empty site or lie beside it, and the removed atom joins its own pure element (α-rhombohedral B; hexagonal close-packed Ti), so those energies are lower in a crystal that is poor in that element, and the sites are not for one equilibrium. A binding energy is that gained when an interstitial guest meets a vacancy that is already there. A solubility is the guests per host atom in equilibrium with 1 bar of each named gas, for an ideal gas and guests that don't meet. Above about −2 it only says how far the guest's activity must fall for the solution to be dilute, and any compound that the guest forms with the host would cap it. Values at a temperature count the guest's own harmonic vibrations and its equivalent places, but not the host's vibrations, expansion, melting or changes of phase, which can be worth a decade or two. A relaxation volume is the defect's swelling of the crystal at a fixed shape: the rise in the cell's pressure times its volume, over the bulk modulus for an even scaling of the perfect crystal. A free crystal's can differ much where the crystal is anisotropic or its atoms shift under pressure, and a small one even in sign. The strain energy is roughly what the even swelling would release, and hasn't been taken off.", "known_errors": "We found no sound measurement for this sort of guest and host, so these values are unchecked. In tests, a still finer mesh moved solution and binding energies by up to 0.07 eV (6%) in eight cases, harder datasets at 600 eV by up to 0.04 eV (1%) in six, and a self-consistent density moved five solution energies by up to 0.03 eV (1%). Seventeen metals' vacancies were within 3% of a second program's. The fine mesh's own correction can be 0.6 eV (20 to 60%), so the other methods, which borrow it, aren't wholly independent. The cell's size wasn't tested. Relaxation volumes come from the coarse mesh, and were up to 12% off for five interstitials, and probably about 20% for copper's vacancy, though one doubtful test gave 50%.", "host": {"name": "TiB₂", "structure": "AlB₂ type", "space_group": "P6/mmm (191)", "r²SCAN lattice constants, Å": [3.027, 3.027, 3.228], "r²SCAN bulk modulus, under a uniform stretch with no relaxation, GPa": 262, "supercell": "192 sites, about 12 Å or more from their images", "formation energy, eV per atom": {"r²SCAN": -1.12, "r²SCAN+rVV10": -1.13, "PBEsol": -1.12, "RPBE": -1.03}, "r²SCAN mean Bader charges, e": {"Ti": 1.51, "B": -0.75}}, "forms": {"as an interstitial": {"solution energy, eV": {"from diamond": {"static": {"r²SCAN": 6.2, "r²SCAN+rVV10": 6.27, "PBEsol": 6.01, "RPBE": 5.9}}, "from CH₄, leaving H₂": {"static": {"r²SCAN": 7.55, "r²SCAN+rVV10": 7.49, "PBEsol": 7.3, "RPBE": 7.35}, "with zero-point energies": {"r²SCAN": 7.04, "r²SCAN+rVV10": 6.98, "PBEsol": 6.76, "RPBE": 6.86}}}, "agreement": "r²SCAN, r²SCAN+rVV10, PBEsol and RPBE put the static solution energy from diamond from 5.90 to 6.27 eV, a spread of 6% of r²SCAN's value.", "log₁₀ of the solubility in this form": {"under CH₄ and H₂": {"100 °C": {"r²SCAN": -91.9, "r²SCAN+rVV10": -90.8, "PBEsol": -87.9, "RPBE": -89.1}, "400 °C": {"r²SCAN": -48.4, "r²SCAN+rVV10": -47.8, "PBEsol": -46.2, "RPBE": -46.8}, "800 °C": {"r²SCAN": -28.0, "r²SCAN+rVV10": -27.6, "PBEsol": -26.7, "RPBE": -27.0}}}, "r²SCAN's lowest form": {"form": "The guest lies 0.87 Å from the nearest site, which is one of B. Sites with no atom of their own within 0.7 Å: B (0.9 Å from the guest), B (0.9 Å from the guest). An atom of B (1.4 Å from the guest) lies off the sites, or shares one. An atom of B (1.4 Å from the guest) lies off the sites, or shares one.", "guest's nearest atoms' distances, Å": {"B": [1.36, 1.36]}, "guest's Bader charge, e": -2.42, "guest's Bader volume, Å³": 10.2, "quanta of the guest's vibrations, meV": [62, 66, 188], "relaxation volume, Å³": 12.8, "strain energy of the fixed cell, eV": 0.08, "atoms around the guest (x y z from it, Å)": "B 1.18 -0.68 0.00; B -1.18 0.68 0.00; Ti -0.74 -1.29 -1.57; Ti 0.74 1.29 -1.57; Ti -0.74 -1.29 1.57; Ti 0.74 1.29 1.57; B -2.44 -0.42 0.00; B 2.44 0.42 0.00; B -0.85 2.32 0.00; B 0.85 -2.32 0.00; B 2.27 2.17 0.00; B 0.74 3.05 0.00; B -0.74 -3.05 0.00; B -2.27 -2.17 0.00; Ti 2.37 -1.37 -1.66; Ti -2.37 1.37 -1.66; Ti 2.37 -1.37 1.66; Ti -2.37 1.37 1.66; B 0.76 -0.44 3.21; B -0.76 0.44 3.21; B 0.76 -0.44 -3.21; B -0.76 0.44 -3.21"}, "other low forms": [{"static energy over that form, eV": {"r²SCAN": 0.1, "r²SCAN+rVV10": 0.05, "PBEsol": -0.2, "RPBE": 0.05}, "in r²SCAN": {"form": "The guest lies 1.54 Å from the nearest site, which is one of Ti.", "guest's nearest atoms' distances, Å": {"B": [1.66, 1.73, 1.81, 2.1], "Ti": [1.86, 1.86]}, "guest's Bader charge, e": -1.74, "guest's Bader volume, Å³": 8.9, "quanta of the guest's vibrations, meV": [38, 64, 129], "relaxation volume, Å³": 8.7, "strain energy of the fixed cell, eV": 0.04, "atoms around the guest (x y z from it, Å)": "B 0.57 -0.33 -1.52; B 0.52 -0.30 1.63; B -0.95 0.55 -1.44; Ti -1.15 -1.45 0.11; Ti 0.69 1.72 0.11; B -1.01 0.58 1.75; Ti 2.03 -1.17 0.08; B 2.10 0.60 -1.57; B 0.53 -2.12 -1.57; B 2.07 0.60 1.74; B 0.52 -2.10 1.74; Ti -2.49 1.44 0.11; B -2.50 -0.33 -1.52; B -0.96 2.33 -1.52; B -2.50 -0.33 1.72; B -0.97 2.33 1.72; Ti -0.98 -1.19 -3.13; Ti 0.54 1.44 -3.13"}}, {"static energy over that form, eV": {"r²SCAN": 0.14, "r²SCAN+rVV10": 0.09, "PBEsol": -0.09, "RPBE": 0.09}, "in r²SCAN": {"form": "The guest lies 1.61 Å from the nearest site, which is one of B.", "guest's nearest atoms' distances, Å": {"B": [1.58, 1.58], "Ti": [1.91, 1.91, 1.91]}, "guest's Bader charge, e": -1.88, "guest's Bader volume, Å³": 8.9, "quanta of the guest's vibrations, meV": [80, 80, 109], "relaxation volume, Å³": 9.6, "strain energy of the fixed cell, eV": 0.05, "atoms around the guest (x y z from it, Å)": "B 0.00 0.00 -1.58; B 0.00 0.00 1.58; Ti -1.66 -0.96 0.00; Ti 1.66 -0.96 0.00; Ti 0.00 1.91 0.00; B -1.57 0.91 -1.69; B 1.57 0.91 -1.69; B 0.00 -1.81 -1.69; B -1.57 0.91 1.69; B 1.57 0.91 1.69; B 0.00 -1.81 1.69; B 3.05 0.00 -1.63; B -3.05 0.00 -1.63; B -1.52 2.64 -1.63; B 1.52 2.64 -1.63; B 1.52 -2.64 -1.63; B -1.52 -2.64 -1.63; B 3.05 0.00 1.63; B -3.05 0.00 1.63; B -1.52 2.64 1.63; B 1.52 2.64 1.63; B 1.52 -2.64 1.63"}}]}, "at the B vacancy": {"lone vacancy's formation energy, eV": {"r²SCAN": 3.24, "r²SCAN+rVV10": 3.29, "PBEsol": 3.38, "RPBE": 3.1}, "solution energy, with the making of the vacancy, eV": {"from diamond": {"static": {"r²SCAN": 1.5, "r²SCAN+rVV10": 1.49, "PBEsol": 1.36, "RPBE": 1.43}}, "from CH₄, leaving H₂": {"static": {"r²SCAN": 2.85, "r²SCAN+rVV10": 2.72, "PBEsol": 2.65, "RPBE": 2.88}, "with zero-point energies": {"r²SCAN": 2.29, "r²SCAN+rVV10": 2.16, "PBEsol": 2.11, "RPBE": 2.34}}}, "binding energy, eV": {"static": {"r²SCAN": 7.94, "r²SCAN+rVV10": 8.07, "PBEsol": 8.03, "RPBE": 7.58}, "with zero-point energies": {"r²SCAN": 7.99, "r²SCAN+rVV10": 8.11, "PBEsol": 8.03, "RPBE": 7.62}}, "agreement": "r²SCAN, r²SCAN+rVV10, PBEsol and RPBE put the static binding energy from 7.58 to 8.07 eV, a spread of 6% of r²SCAN's value.", "log₁₀ of the vacancies per host atom that would trap half of the guests": {"100 °C": {"r²SCAN": -107.7, "r²SCAN+rVV10": -109.1, "PBEsol": -108.1, "RPBE": -102.4}, "400 °C": {"r²SCAN": -59.5, "r²SCAN+rVV10": -60.2, "PBEsol": -59.7, "RPBE": -56.5}, "800 °C": {"r²SCAN": -37.1, "r²SCAN+rVV10": -37.6, "PBEsol": -37.3, "RPBE": -35.2}}, "in r²SCAN": {"form": "The guest is on a site of B, 0.0 Å from its centre.", "guest's nearest atoms' distances, Å": {"B": [1.7, 1.7, 1.7]}, "guest's Bader charge, e": -2.21, "guest's Bader volume, Å³": 11.3, "quanta of the guest's vibrations, meV": [62, 82, 82], "relaxation volume, Å³": -2.2, "strain energy of the fixed cell, eV": 0.0, "atoms around the guest (x y z from it, Å)": "B -1.47 0.85 0.00; B 1.47 0.85 0.00; B 0.00 -1.70 0.00; Ti -1.51 -0.87 -1.62; Ti 1.51 -0.87 -1.62; Ti 0.00 1.74 -1.62; Ti -1.51 -0.87 1.62; Ti 1.51 -0.87 1.62; Ti 0.00 1.74 1.62; B 3.01 0.00 0.00; B -3.01 0.00 0.00; B -1.50 2.61 0.00; B 1.50 2.61 0.00; B 1.51 -2.61 0.00; B -1.51 -2.61 0.00; B 0.00 0.00 3.24; B 0.00 0.00 -3.24; B 0.00 3.49 0.00; B 3.03 -1.75 0.00; B -3.03 -1.75 0.00"}}, "at the Ti vacancy": {"lone vacancy's formation energy, eV": {"r²SCAN": 5.18, "r²SCAN+rVV10": 5.31, "PBEsol": 5.62, "RPBE": 4.94}, "solution energy, with the making of the vacancy, eV": {"from diamond": {"static": {"r²SCAN": 7.87, "r²SCAN+rVV10": 7.93, "PBEsol": 7.7, "RPBE": 7.4}}, "from CH₄, leaving H₂": {"static": {"r²SCAN": 9.21, "r²SCAN+rVV10": 9.15, "PBEsol": 8.99, "RPBE": 8.84}, "with zero-point energies": {"r²SCAN": 8.66, "r²SCAN+rVV10": 8.6, "PBEsol": 8.45, "RPBE": 8.31}}}, "binding energy, eV": {"static": {"r²SCAN": 3.51, "r²SCAN+rVV10": 3.65, "PBEsol": 3.94, "RPBE": 3.45}, "with zero-point energies": {"r²SCAN": 3.55, "r²SCAN+rVV10": 3.69, "PBEsol": 3.94, "RPBE": 3.49}}, "agreement": "r²SCAN, r²SCAN+rVV10, PBEsol and RPBE put the static binding energy from 3.45 to 3.94 eV, a spread of 14% of r²SCAN's value.", "log₁₀ of the vacancies per host atom that would trap half of the guests": {"100 °C": {"r²SCAN": -49.2, "r²SCAN+rVV10": -50.7, "PBEsol": -54.1, "RPBE": -48.0}, "400 °C": {"r²SCAN": -27.7, "r²SCAN+rVV10": -28.5, "PBEsol": -30.4, "RPBE": -27.0}, "800 °C": {"r²SCAN": -17.7, "r²SCAN+rVV10": -18.2, "PBEsol": -19.4, "RPBE": -17.2}}, "in r²SCAN": {"form": "The guest is on a site of B, 0.01 Å from its centre. Site with no atom of its own within 0.7 Å: Ti (2.4 Å from the guest). An atom of B (3.2 Å from the guest) lies off the sites, or shares one.", "guest's nearest atoms' distances, Å": {"B": [1.66, 1.67, 1.69]}, "guest's Bader charge, e": -2.2, "guest's Bader volume, Å³": 12.0, "quanta of the guest's vibrations, meV": [60, 83, 89], "relaxation volume, Å³": -3.0, "strain energy of the fixed cell, eV": 0.0, "atoms around the guest (x y z from it, Å)": "B -0.01 -1.66 -0.01; B -1.46 0.82 -0.02; B 1.47 0.84 0.02; Ti 0.00 1.73 -1.61; Ti 1.51 -0.86 -1.61; Ti 0.00 1.74 1.64; Ti -1.51 -0.87 1.64; Ti 1.51 -0.87 1.64; B -2.98 0.00 -0.01; B -1.50 2.59 0.01; B 1.49 -2.60 0.00; B 1.50 2.60 0.01; B -1.51 -2.59 -0.05; B 3.01 -0.01 0.01; B -2.08 -1.80 -1.61; B -0.01 0.00 -3.22; B 0.00 0.00 3.25; B -0.01 3.48 0.01; B -3.02 -1.75 -0.04; B 3.02 -1.75 0.01"}}}, "run_times": ["a perfect crystal, relaxed in r²SCAN in VASP, 5 runs (2 to 12 atoms): 68 to 417 s each on 32 vCPUs (AMD EPYC, Intel Xeon).", "a perfect crystal, relaxed in PBEsol in VASP, 4 runs (2 to 12 atoms): 49 to 209 s each on 32 vCPUs (AMD EPYC, Intel Xeon).", "a perfect crystal, relaxed in RPBE in VASP, 4 runs (2 to 12 atoms): 35 to 324 s each on 32 vCPUs (AMD EPYC, Intel Xeon).", "a perfect crystal, relaxed in r²SCAN+rVV10 in VASP, 4 runs (2 to 12 atoms): 68 to 400 s each on 32 vCPUs (AMD EPYC, Intel Xeon).", "a reference gas, relaxed in r²SCAN in VASP, with its vibrations, 2 runs (2 to 5 atoms): 197 to 443 s each on 16 vCPUs (AMD EPYC).", "a reference gas, relaxed in PBEsol in VASP, with its vibrations, 2 runs (2 to 5 atoms): 195 to 223 s each on 16 vCPUs (AMD EPYC).", "a reference gas, relaxed in RPBE in VASP, with its vibrations, 2 runs (2 to 5 atoms): 90 to 269 s each on 16 vCPUs (AMD EPYC, Intel Xeon).", "a reference gas, relaxed in r²SCAN+rVV10 in VASP, with its vibrations, 2 runs (2 to 5 atoms): 550 to 2,214 s each on 16 vCPUs (AMD EPYC).", "single points in r²SCAN and r²SCAN+rVV10 in VASP, with Bader charges by critic2, and r²SCAN's levels on the fine mesh, 12 runs (191 to 193 atoms): 3,736 to 13,169 s each on 32 vCPUs (AMD EPYC, Intel Xeon).", "a PBEsol single point in VASP, on the coarse mesh, 12 runs (191 to 193 atoms): 916 to 1,427 s each on 16 vCPUs (AMD EPYC, Intel Xeon).", "a RPBE single point in VASP, on the coarse mesh, 12 runs (191 to 193 atoms): 818 to 1,479 s each on 16 vCPUs (AMD EPYC, Intel Xeon).", "a search for forms and paths with the learned potential PET-OMat-S 1.0, which only proposes structures (193 atoms): 1,693 s on 8 vCPUs (Intel Xeon).", "a search for forms and paths with the learned potential PET-MAD-S 1.6, which only proposes structures (193 atoms): 1,308 s on 8 vCPUs (Intel Xeon).", "the choice of the next runs, with any further paths from the learned potential PET-OMat-S 1.0, 10 runs: 3 to 5 s each on 4 vCPUs (AMD EPYC, Intel Xeon).", "a r²SCAN single point in VASP, to screen a proposed structure, 36 runs (192 to 193 atoms): 586 to 1,981 s each on 16 vCPUs (AMD EPYC, Intel Xeon).", "a r²SCAN relaxation in VASP, with the guest's force constants, 8 runs (192 to 193 atoms): 1,732 to 3,266 s each on 32 vCPUs (AMD EPYC, Intel Xeon).", "a r²SCAN search for a saddle in VASP, with the guest's force constants and a descent to its ends, 5 runs (193 atoms): 3,596 to 8,773 s each on 32 vCPUs (AMD EPYC).", "PBEsol single points in VASP, with and without spin, 4 runs (192 to 193 atoms): 2,018 to 2,380 s each on 16 vCPUs (AMD EPYC, Intel Xeon).", "a search for single sites' forms with the learned potential PET-MAD-S 1.6, which only proposes structures, 2 runs (191 atoms): 894 to 1,036 s each on 4 vCPUs (AMD EPYC).", "a search for single sites' forms with the learned potential PET-OMat-S 1.0, which only proposes structures, 2 runs (191 atoms): 666 to 718 s each on 4 vCPUs (AMD EPYC).", "a r²SCAN relaxation in VASP, 2 runs (191 atoms): 921 to 1,035 s each on 32 vCPUs (AMD EPYC, Intel Xeon).", "a search for the guest's forms at a vacancy with the learned potential PET-OMat-S 1.0, which only proposes structures, 4 runs (192 atoms): 252 to 449 s each on 8 vCPUs (AMD EPYC, Intel Xeon).", "a search for the guest's forms at a vacancy with the learned potential PET-MAD-S 1.6, which only proposes structures, 2 runs (192 atoms): 285 to 325 s each on 8 vCPUs (Intel Xeon)."]}